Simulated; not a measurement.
{"material": "P-4m2 InGaSb₂(112) [zincblende (110)] on Ia-3 Y₂O₃(110)", "family": "junctions of semiconductors and insulators", "design": {"substrate": "Y2O3", "film": "InGaSb2", "fit": 1}, "method": "One abrupt interface between two stoichiometric slabs in vacuum, at 0 K, with the film strained to the substrate. Indices are on the axes of each space group's standard setting. Each crystal was relaxed beforehand in r²SCAN+rVV10 in VASP. The learned potential PET-MAD ranked its faces and endings, and with D3 chose the arrangement, and but for magnetic metals and some other magnets set the film's thinning and inner displacements and each slab's far face, which DFT holds as they are. r²SCAN+rVV10 in our DFT code (PAW, 480 eV, dipole correction) relaxed up to 6 Å on each side of the interface, and the same atoms of each slab alone, for up to three pairs of endings. The values are those of the pair with the highest work of separation less the cost of its two cuts, which is the potential's less what the bare slabs gain in DFT. Band edges are those of the unstrained bulk crystals in HSE06, plus any spin–orbit shift from r²SCAN in VASP, lined up by the atoms' potentials in each slab's middle, and followed to the interface along any field there.", "check_against_measurements": {"summary": "The valence offsets were compared with published measurements on 103 pairs, whatever face was measured, and the conduction offsets on 40, many of them derived from measured gaps. They were 0.91 and 0.93 eV off (root mean square). Half of the valence offsets were within 0.38 eV, but 19 missed by over 1 eV, and the worst by 3.9 eV. Sorted afterwards, those with a face that is said to be made neutral by a partly filled plane, or with a warning of a field, did no better than predicting no change, and those with a gap of over 6 eV were about 1.2 eV off. The work and the dipole are unchecked. About a fifth of the library was added after this comparison: most of its magnets, ordered alloys and semimetals, every crystal of over 24 atoms, and those with Pr, Nd or a noble gas.", "properties": {"valence offset": {"bar": "missed, with a mean error in a change of 0.92 eV, against a bar of 0.35 and 1.76 for predicting no change", "least_change_taken_as_resolved": "0.95 eV"}, "conduction offset": {"bar": "missed, with a mean error in a change of 0.70 eV, against a bar of 0.35 and 1.42 for predicting no change", "least_change_taken_as_resolved": "0.95 eV"}}}, "warnings": ["Only those faces of Y₂O₃ that have small cells were tried, so it may have one of lower energy.", "InGaSb₂ is a small ordered cell, which stands for a crystal whose mixed atoms are usually disordered. Its gap and band edges may differ from a random one's by a few tenths of an eV.", "Nothing tests how far the two crystals would react in time, or whether this interface could be grown. Other faces, endings or oxygen contents can give very different values."], "caution": "Some of these results are doubtful; see the notes after them.", "substrate": {"formula": "Y2O3", "space_group": "Ia-3", "lattice_lengths_A": [10.585, 10.585, 10.585], "face": "(110)", "cells_in_the_ending": 1, "outer_planes_before_relaxing": "YO₃, Y₃O₂ at 0.4 Å, O at 0.6 Å, Y₃O₃ at 2.1 Å", "on_the_relaxed_bare_face": "each element's outermost atom lies at a depth of 0.0 Å for O and 0.2 Å for Y", "hse06_gap_eV": 5.68, "r2scan_rvv10_gap_without_spin_orbit_coupling_eV": 4.61, "spin_orbit_coupling_included": true, "bare_ionisation_energy_eV": 6.1, "bare_electron_affinity_eV": 0.42}, "film": {"formula": "InGaSb2", "space_group": "P-4m2", "lattice_lengths_A": [4.445, 4.445, 6.388], "face": "(112)", "cells_in_the_ending": 1, "outer_planes_before_relaxing": "InGaSb₂, InGaSb₂ at 2.3 Å", "on_the_relaxed_bare_face": "each element's outermost atom lies at a depth of 0.0 Å for Sb, 0.9 Å for In and 1.0 Å for Ga", "note": "The lattice lengths are the unstrained crystal's, and the bare levels the strained film's.", "hse06_gap_eV": 0.11, "r2scan_rvv10_gap_without_spin_orbit_coupling_eV": 0.06, "spin_orbit_coupling_included": true, "bare_ionisation_energy_eV": 4.4, "bare_electron_affinity_eV": 4.28}, "fit": "3 cells of InGaSb₂(112) on 2 of Y₂O₃(110), with [20-1] along [001], in 158.5 Å² and 320 atoms; the film is strained by −2.8% and −3.6% in the plane and +2.3% along its normal", "values": {"valence_offset_eV": 3.11, "conduction_offset_eV": -2.46, "work_of_separation_J_per_m2": 0.53, "shortest_distance_across_A": 1.87, "interface_dipole_eV": 1.41, "alignment": "straddling (type I), with the lower conduction edge in InGaSb₂ and the higher valence edge in InGaSb₂"}, "standard_errors": {"valence_offset_eV": 0.22, "conduction_offset_eV": 0.22, "interface_dipole_eV": 0.13, "shortest_distance_across_A": 0.13}, "definitions": {"valence_offset_eV": "The film's valence edge less the substrate's.", "conduction_offset_eV": "The film's conduction edge less the substrate's.", "work_of_separation_J_per_m2": "The energy to part the interface into two relaxed slabs, with the film still strained.", "shortest_distance_across_A": "The shortest distance between an atom of the substrate and one of the film.", "interface_dipole_eV": "How far joining raises the film's levels against the substrate's, from where a common vacuum level puts them.", "standard_errors": "Rough allowances for tied endings, a field in a slab, charge in r²SCAN's bands or a semimetal's gap on the k-mesh. They aren't statistical, and leave out the method's own error."}, "search": ["the learned potential PET-MAD, with D3's dispersion, relaxed 64 placings of 2 pairs of endings, and has a work of separation of 0.59 J/m² for this one", "Y₂O₃ ends, before relaxing and in one cell of its face, in YO₃, Y₃O₂ at 0.4 Å, O at 0.6 Å, Y₃O₃ at 2.1 Å", "InGaSb₂ ends, before relaxing and in one cell of its face, in InGaSb₂, InGaSb₂ at 2.3 Å", "InGaSb₂'s indices are on its ordered cell's axes, and its (112) is the (110) face of its parent zincblende"], "other_endings": ["in the same DFT with Y₂O₃ ending in Y₃O₃, YO₃ at 0.4 Å, YO₃ at 1.9 Å, Y₃O₂ at 2.2 Å, which ranks 0.00 J/m² behind: valence offset +2.68 eV, conduction offset −2.89 eV, dipole +1.15 eV and work of separation 0.53 J/m², with a bare ionisation energy of 5.92 eV for Y₂O₃ and In–O nearest across (its joined cell's furthest atom, of O, moved 0.89 Å)", "another pair of endings ties with the first, in this ranking or in the potential's alone, so its values could have come first"], "bonding": "shortest distance across 1.87 Å (Ga–O, the film's atom first); contacts within 1.17 times their covalent radii and 0.7 Å of both atoms' shortest: Ga–O 0.6 per nm² at 1.87 Å, In–O 0.6 per nm² at 2.17 Å, Sb–O 0.6 per nm² at 2.36 Å, Sb–Y 5.0 per nm² at 3.16–3.84 Å, Ga–Y 0.6 per nm² at 3.43 Å, In–Y 0.6 per nm² at 3.69 Å", "structure": {"cell_A": [[6.111, 8.643, 0.0], [-12.223, 8.643, 0.0], [0.0, 0.0, 53.76]], "symbols": "Y O O O Y Y O O O Y O Y O O Y Y O O Y O Y O O O Y Y O O O Y O Y O O Y Y O O Y O Y O O O Y Y O O O Y O Y O O Y Y O O Y O Y O O O Y Y O O O Y O Y O O Y Y O O Y O Y O O O Y Y O O O Y O Y O O Y Y O O Y O Y O O O Y Y O O O Y O Y O O Y Y O O Y O Y O O O Y Y O O O Y O Y O O Y Y O O Y O Y O O O Y Y O O O Y O Y O O Y Y O O Y O Y O O O Y Y O O O Y O Y O O Y Y O O Y O Y O O O Y Y O O O Y O Y O O Y Y O O Y O Sb In Ga Sb Sb In Ga Sb Sb In Ga Sb Sb In Ga Sb Sb In Ga Sb Sb In Ga Sb Sb In Ga Sb Sb In Ga Sb Sb In Ga Sb Sb In Ga Sb Sb In Ga Sb Sb In Ga Sb Sb In Ga Sb Sb In Ga Sb Sb In Ga Sb Sb In Ga Sb Sb In Ga Sb Sb In Ga Sb Sb In Ga Sb Sb In Ga Sb Sb In Ga Sb Sb In Ga Sb Sb In Ga Sb Sb In Ga Sb Sb In Ga Sb Sb In Ga Sb Sb In Ga Sb Sb In Ga Sb Sb In Ga Sb Sb In Ga Sb", "substrate_atoms": 200, "positions_from_the_learned_potential_A": [[1.74, 5.12, 6.6], [5.42, 8.01, 6.57], [-7.07, 9.47, 6.55], [-8.3, 13.78, 6.64], [-7.84, 11.57, 6.8], [-1.75, 7.26, 6.81], [-5.73, 11.91, 6.95], [2.05, 3.07, 6.89], [-0.43, 5.52, 6.76], [-4.92, 9.83, 6.97], [-0.76, 8.55, 8.18], [4.39, 6.61, 8.18], [2.04, 6.4, 8.31], [-0.49, 2.27, 8.46], [-1.5, 4.28, 8.43], [-7.67, 8.62, 8.5], [-5.62, 14.97, 8.58], [-8.2, 10.82, 8.82], [-10.54, 10.66, 8.78], [-5.43, 8.74, 8.83], [-1.33, 7.4, 10.2], [-5.63, 11.89, 10.24], [-8.16, 14.25, 10.22], [-0.47, 5.26, 10.33], [1.73, 5.68, 10.43], [-4.4, 10.01, 10.41], [2.05, 3.47, 10.49], [0.84, 7.84, 10.57], [-11.37, 9.43, 10.58], [-7.83, 12.04, 10.65], [3.92, 8.64, 11.96], [-4.78, 13.1, 12.03], [-2.33, 6.71, 12.04], [-8.44, 10.48, 12.19], [-7.64, 15.12, 12.27], [1.53, 2.16, 12.27], [-0.73, 2.48, 12.36], [2.33, 6.25, 12.51], [1.73, 8.5, 12.52], [-6.97, 12.97, 12.59], [-4.38, 9.58, 13.9], [2.19, 3.52, 13.98], [-0.86, 5.12, 13.99], [-11.23, 9.5, 14.06], [-1.73, 7.28, 14.15], [-7.84, 11.6, 14.15], [0.47, 7.7, 14.23], [5.12, 7.38, 14.3], [-6.58, 9.72, 14.31], [1.33, 5.54, 14.39], [-6.84, 12.87, 15.7], [1.33, 2.3, 15.77], [-4.05, 10.76, 15.78], [2.58, 6.62, 15.94], [-7.64, 8.64, 16.02], [-1.53, 4.32, 16.02], [-8.69, 10.66, 16.1], [-2.06, 6.52, 16.26], [-7.44, 14.98, 16.26], [0.73, 4.41, 16.34], [-7.44, 11.74, 17.65], [0.47, 7.56, 17.72], [-11.23, 9.91, 17.73], [-6.58, 9.58, 17.81], [-4.38, 10.0, 17.89], [1.73, 5.68, 17.89], [5.12, 7.79, 17.97], [-5.25, 12.16, 18.04], [-8.31, 13.77, 18.05], [-1.73, 7.7, 18.13], [0.87, 4.32, 19.47], [-7.83, 8.79, 19.53], [-8.38, 11.06, 19.6], [-5.37, 14.8, 19.68], [-10.69, 10.8, 19.77], [-7.64, 15.12, 19.74], [2.33, 6.8, 19.83], [-3.81, 10.52, 20.06], [-1.31, 4.19, 19.95], [-10.0, 8.66, 20.05], [1.75, 5.31, 21.44], [5.23, 7.84, 21.42], [-6.96, 9.48, 21.61], [-8.17, 13.81, 21.51], [-7.83, 11.65, 21.69], [-1.7, 7.34, 21.68], [-5.6, 12.02, 21.79], [2.14, 3.05, 21.86], [-0.52, 5.42, 21.84], [-4.69, 9.9, 22.05], [-0.75, 8.65, 23.09], [4.38, 6.73, 23.18], [2.12, 6.55, 23.15], [-0.41, 2.4, 23.18], [-4.51, 13.03, 23.36], [-7.76, 8.57, 23.39], [-5.73, 14.81, 23.33], [-8.3, 10.81, 24.12], [-10.59, 10.63, 23.68], [-5.43, 8.67, 24.08], [-1.32, 13.77, 6.6], [-3.74, 8.01, 6.57], [2.1, 9.47, 6.55], [-5.24, 5.14, 6.64], [1.32, 11.57, 6.8], [-4.81, 15.91, 6.81], [-2.68, 3.27, 6.95], [-1.01, 11.71, 6.89], [-3.49, 14.17, 6.76], [4.25, 9.83, 6.97], [-9.92, 8.55, 8.18], [-4.77, 6.61, 8.18], [-7.13, 6.4, 8.31], [-3.55, 10.91, 8.46], [-4.55, 12.93, 8.43], [1.5, 8.62, 8.5], [-2.56, 6.33, 8.58], [0.96, 10.82, 8.82], [-1.37, 10.66, 8.78], [3.74, 8.74, 8.83], [-4.38, 16.05, 10.2], [-2.57, 3.25, 10.24], [-5.1, 5.61, 10.22], [-3.53, 13.9, 10.33], [-7.44, 5.68, 10.43], [-1.35, 1.37, 10.41], [-1.0, 12.11, 10.49], [-8.33, 7.84, 10.57], [-2.21, 9.43, 10.58], [-4.77, 3.39, 10.65], [-5.25, 8.64, 11.96], [-1.73, 4.46, 12.03], [-5.38, 15.36, 12.04], [0.73, 10.48, 12.19], [-4.58, 6.48, 12.27], [-1.53, 10.8, 12.27], [-3.78, 11.13, 12.36], [-6.84, 6.25, 12.51], [-7.44, 8.5, 12.52], [-3.92, 4.33, 12.59], [-1.33, 0.94, 13.9], [-0.86, 12.16, 13.98], [-3.92, 13.77, 13.99], [-2.06, 9.5, 14.06], [-4.78, 15.92, 14.15], [1.33, 11.6, 14.15], [-8.69, 7.7, 14.23], [-4.05, 7.38, 14.3], [2.58, 9.72, 14.31], [-7.84, 5.54, 14.39], [-3.78, 4.23, 15.7], [-1.73, 10.94, 15.77], [-0.99, 2.12, 15.78], [-6.58, 6.62, 15.94], [1.53, 8.64, 16.02], [-4.58, 12.96, 16.02], [0.47, 10.66, 16.1], [-5.12, 15.17, 16.26], [-4.38, 6.34, 16.26], [-2.33, 13.05, 16.34], [-4.38, 3.1, 17.65], [-8.69, 7.56, 17.72], [-2.06, 9.91, 17.73], [2.58, 9.58, 17.81], [-1.33, 1.36, 17.89], [-7.44, 5.68, 17.89], [-4.05, 7.79, 17.97], [-2.19, 3.52, 18.04], [-5.25, 5.13, 18.05], [-4.78, 16.35, 18.13], [-2.23, 12.96, 19.43], [1.33, 8.78, 19.5], [0.69, 11.02, 19.48], [-2.34, 6.19, 19.71], [-1.54, 10.8, 19.74], [-4.57, 6.5, 19.77], [-6.81, 6.83, 19.84], [-0.7, 1.95, 19.97], [-4.39, 12.82, 19.98], [-0.89, 8.63, 20.09], [-7.42, 5.29, 21.38], [-3.93, 7.79, 21.69], [2.21, 9.48, 21.4], [-5.1, 5.21, 21.57], [1.34, 11.62, 21.58], [-4.81, 15.94, 21.66], [-2.58, 3.43, 21.67], [-0.99, 11.74, 21.72], [-3.49, 14.07, 21.78], [4.39, 9.85, 21.87], [-9.89, 8.72, 23.02], [-4.83, 6.55, 23.31], [-7.08, 6.55, 23.16], [-3.42, 11.06, 23.41], [-1.5, 4.26, 23.33], [1.6, 8.69, 23.42], [-2.7, 6.09, 24.0], [0.97, 10.87, 23.55], [-1.21, 10.65, 23.57], [3.76, 8.74, 23.69], [3.11, 6.86, 47.21], [-4.25, 4.57, 46.31], [1.89, 8.95, 46.26], [-2.78, 2.34, 47.01], [-0.1, 8.97, 44.57], [4.34, 6.74, 44.63], [-1.67, 2.43, 44.58], [-6.21, 4.53, 44.37], [-3.11, 2.48, 42.32], [1.39, 8.89, 42.23], [-4.68, 4.57, 42.23], [3.0, 6.66, 42.13], [-6.17, 4.6, 40.02], [-1.67, 2.37, 39.93], [4.49, 6.7, 39.93], [-0.05, 8.79, 39.84], [3.0, 6.73, 37.73], [-4.73, 4.5, 37.64], [1.43, 8.82, 37.64], [-3.11, 2.27, 37.55], [-0.06, 8.85, 35.44], [4.44, 6.63, 35.35], [-1.62, 2.3, 35.35], [-6.17, 4.4, 35.26], [-3.11, 2.34, 33.15], [1.39, 8.75, 33.05], [-4.68, 4.43, 33.05], [3.0, 6.52, 32.96], [-6.15, 4.5, 30.84], [-1.71, 2.26, 30.77], [4.55, 6.61, 30.84], [-0.14, 8.67, 30.73], [2.94, 6.64, 28.75], [-4.84, 4.41, 28.36], [1.32, 8.69, 28.56], [2.89, 10.8, 28.41], [0.1, 8.69, 26.24], [-1.7, 6.55, 25.86], [-1.21, 2.23, 26.75], [-6.02, 4.31, 25.72], [-3.0, 6.86, 47.21], [-4.25, 13.21, 46.31], [-4.22, 8.95, 46.26], [-2.78, 10.98, 47.01], [-6.21, 8.97, 44.57], [-1.77, 6.74, 44.63], [-1.67, 11.07, 44.58], [-6.21, 13.17, 44.37], [-3.11, 11.12, 42.32], [-4.73, 8.89, 42.23], [-4.68, 13.21, 42.23], [-3.11, 6.66, 42.13], [-6.17, 13.25, 40.02], [-1.67, 11.02, 39.93], [-1.62, 6.7, 39.93], [-6.17, 8.79, 39.84], [-3.11, 6.73, 37.73], [-4.73, 13.14, 37.64], [-4.68, 8.82, 37.64], [-3.11, 10.91, 37.55], [-6.17, 8.85, 35.44], [-1.67, 6.63, 35.35], [-1.62, 10.95, 35.35], [-6.17, 13.04, 35.26], [-3.11, 10.98, 33.15], [-4.73, 8.75, 33.05], [-4.68, 13.07, 33.05], [-3.11, 6.52, 32.96], [-6.2, 13.1, 30.91], [-1.68, 10.94, 30.81], [-1.66, 6.54, 30.71], [-6.11, 8.7, 30.6], [-3.05, 6.52, 28.38], [-4.83, 13.09, 28.51], [-4.52, 8.66, 28.42], [-3.13, 10.89, 28.43], [-5.96, 8.9, 26.05], [-7.41, 6.52, 26.59], [-1.12, 10.9, 26.82], [-6.13, 13.04, 26.04], [-9.11, 6.86, 47.21], [1.86, 4.57, 46.31], [-10.33, 8.95, 46.26], [-8.89, 10.98, 47.01], [-0.1, 0.32, 44.57], [-7.88, 6.74, 44.63], [-7.78, 11.07, 44.58], [-0.1, 4.53, 44.37], [-9.22, 11.12, 42.32], [-10.84, 8.89, 42.23], [1.43, 4.57, 42.23], [-9.22, 6.66, 42.13], [-0.06, 4.6, 40.02], [-7.78, 11.02, 39.93], [-7.73, 6.7, 39.93], [-0.05, 0.15, 39.84], [-9.22, 6.73, 37.73], [1.39, 4.5, 37.64], [-10.79, 8.82, 37.64], [-9.22, 10.91, 37.55], [-0.06, 0.21, 35.44], [-7.78, 6.63, 35.35], [-7.73, 10.95, 35.35], [-0.05, 4.4, 35.26], [-9.22, 10.98, 33.15], [-10.84, 8.75, 33.05], [1.43, 4.43, 33.05], [-9.22, 6.52, 32.96], [-0.06, 4.46, 30.85], [-7.83, 10.88, 30.7], [-7.7, 6.6, 30.8], [-0.02, 0.08, 30.65], [-9.25, 6.65, 28.64], [1.42, 4.34, 28.49], [-10.79, 8.76, 28.41], [-9.14, 10.78, 28.19], [-12.03, 8.83, 26.06], [-7.44, 15.33, 26.76], [-7.68, 10.99, 25.89], [0.14, 4.33, 25.99]], "relaxed_positions_A": [[1.74, 5.12, 6.6], [5.42, 8.01, 6.57], [-7.07, 9.47, 6.55], [-8.3, 13.78, 6.64], [-7.84, 11.57, 6.8], [-1.75, 7.26, 6.81], [-5.73, 11.91, 6.95], [2.05, 3.07, 6.89], [-0.43, 5.52, 6.76], [-4.92, 9.83, 6.97], [-0.76, 8.55, 8.18], [4.39, 6.61, 8.18], [2.04, 6.4, 8.31], [-0.49, 2.27, 8.46], [-1.5, 4.28, 8.43], [-7.67, 8.62, 8.5], [-5.62, 14.97, 8.58], [-8.2, 10.82, 8.82], [-10.54, 10.66, 8.78], [-5.43, 8.74, 8.83], [-1.33, 7.4, 10.2], [-5.63, 11.89, 10.24], [-8.16, 14.25, 10.22], [-0.47, 5.26, 10.33], [1.73, 5.68, 10.43], [-4.4, 10.01, 10.41], [2.05, 3.47, 10.49], [0.84, 7.84, 10.57], [-11.37, 9.43, 10.58], [-7.83, 12.04, 10.65], [3.92, 8.64, 11.96], [-4.78, 13.1, 12.03], [-2.33, 6.71, 12.04], [-8.44, 10.48, 12.19], [-7.64, 15.12, 12.27], [1.53, 2.16, 12.27], [-0.73, 2.48, 12.36], [2.33, 6.25, 12.51], [1.73, 8.5, 12.52], [-6.97, 12.97, 12.59], [-4.38, 9.58, 13.9], [2.19, 3.52, 13.98], [-0.86, 5.12, 13.99], [-11.23, 9.5, 14.06], [-1.73, 7.28, 14.15], [-7.84, 11.6, 14.15], [0.47, 7.7, 14.23], [5.12, 7.38, 14.3], [-6.58, 9.72, 14.31], [1.33, 5.54, 14.39], [-6.84, 12.87, 15.7], [1.33, 2.3, 15.77], [-4.05, 10.76, 15.78], [2.58, 6.62, 15.94], [-7.64, 8.64, 16.02], [-1.53, 4.32, 16.02], [-8.69, 10.66, 16.1], [-2.06, 6.52, 16.26], [-7.44, 14.98, 16.26], [0.73, 4.41, 16.34], [-7.44, 11.74, 17.65], [0.47, 7.56, 17.72], [-11.23, 9.91, 17.73], [-6.58, 9.58, 17.81], [-4.38, 10.0, 17.89], [1.73, 5.68, 17.89], [5.12, 7.79, 17.97], [-5.25, 12.16, 18.04], [-8.31, 13.77, 18.05], [-1.73, 7.7, 18.13], [0.87, 4.31, 19.48], [-7.84, 8.79, 19.52], [-8.42, 11.07, 19.56], [-5.38, 14.79, 19.67], [-10.7, 10.79, 19.79], [-7.65, 15.13, 19.74], [2.32, 6.8, 19.83], [-3.8, 10.54, 20.01], [-1.31, 4.18, 19.97], [-10.02, 8.65, 20.04], [1.75, 5.29, 21.44], [5.22, 7.85, 21.43], [-7.04, 9.51, 21.52], [-8.18, 13.81, 21.49], [-7.83, 11.64, 21.61], [-1.69, 7.34, 21.66], [-5.61, 12.02, 21.78], [2.17, 3.04, 21.88], [-0.52, 5.42, 21.85], [-4.71, 9.89, 22.01], [-0.74, 8.65, 23.07], [4.38, 6.72, 23.18], [2.12, 6.55, 23.14], [-0.4, 2.41, 23.24], [-4.51, 13.01, 23.37], [-7.72, 8.56, 23.37], [-5.75, 14.77, 23.33], [-8.32, 10.64, 24.31], [-10.56, 10.6, 23.72], [-5.52, 8.71, 23.7], [-1.32, 13.77, 6.6], [-3.74, 8.01, 6.57], [2.1, 9.47, 6.55], [-5.24, 5.14, 6.64], [1.32, 11.57, 6.8], [-4.81, 15.91, 6.81], [-2.68, 3.27, 6.95], [-1.01, 11.71, 6.89], [-3.49, 14.17, 6.76], [4.25, 9.83, 6.97], [-9.92, 8.55, 8.18], [-4.77, 6.61, 8.18], [-7.13, 6.4, 8.31], [-3.55, 10.91, 8.46], [-4.55, 12.93, 8.43], [1.5, 8.62, 8.5], [-2.56, 6.33, 8.58], [0.96, 10.82, 8.82], [-1.37, 10.66, 8.78], [3.74, 8.74, 8.83], [-4.38, 16.05, 10.2], [-2.57, 3.25, 10.24], [-5.1, 5.61, 10.22], [-3.53, 13.9, 10.33], [-7.44, 5.68, 10.43], [-1.35, 1.37, 10.41], [-1.0, 12.11, 10.49], [-8.33, 7.84, 10.57], [-2.21, 9.43, 10.58], [-4.77, 3.39, 10.65], [-5.25, 8.64, 11.96], [-1.73, 4.46, 12.03], [-5.38, 15.36, 12.04], [0.73, 10.48, 12.19], [-4.58, 6.48, 12.27], [-1.53, 10.8, 12.27], [-3.78, 11.13, 12.36], [-6.84, 6.25, 12.51], [-7.44, 8.5, 12.52], [-3.92, 4.33, 12.59], [-1.33, 0.94, 13.9], [-0.86, 12.16, 13.98], [-3.92, 13.77, 13.99], [-2.06, 9.5, 14.06], [-4.78, 15.92, 14.15], [1.33, 11.6, 14.15], [-8.69, 7.7, 14.23], [-4.05, 7.38, 14.3], [2.58, 9.72, 14.31], [-7.84, 5.54, 14.39], [-3.78, 4.23, 15.7], [-1.73, 10.94, 15.77], [-0.99, 2.12, 15.78], [-6.58, 6.62, 15.94], [1.53, 8.64, 16.02], [-4.58, 12.96, 16.02], [0.47, 10.66, 16.1], [-5.12, 15.17, 16.26], [-4.38, 6.34, 16.26], [-2.33, 13.05, 16.34], [-4.38, 3.1, 17.65], [-8.69, 7.56, 17.72], [-2.06, 9.91, 17.73], [2.58, 9.58, 17.81], [-1.33, 1.36, 17.89], [-7.44, 5.68, 17.89], [-4.05, 7.79, 17.97], [-2.19, 3.52, 18.04], [-5.25, 5.13, 18.05], [-4.78, 16.35, 18.13], [-2.21, 12.96, 19.42], [1.33, 8.78, 19.51], [0.7, 11.02, 19.48], [-2.32, 6.17, 19.69], [-1.53, 10.8, 19.74], [-4.57, 6.49, 19.77], [-6.82, 6.83, 19.84], [-0.72, 1.94, 19.98], [-4.38, 12.82, 19.98], [-0.88, 8.63, 20.08], [-7.41, 5.28, 21.39], [-3.88, 7.78, 21.61], [2.21, 9.47, 21.42], [-5.1, 5.21, 21.57], [1.34, 11.62, 21.6], [-4.81, 15.92, 21.67], [-2.57, 3.42, 21.7], [-0.98, 11.72, 21.73], [-3.49, 14.06, 21.77], [4.4, 9.86, 21.92], [-9.92, 8.72, 22.99], [-4.85, 6.63, 23.3], [-7.1, 6.49, 23.19], [-3.4, 11.06, 23.36], [-1.52, 4.27, 23.36], [1.59, 8.69, 23.44], [-2.74, 6.08, 24.07], [0.98, 10.86, 23.57], [-1.21, 10.65, 23.59], [3.76, 8.73, 23.73], [3.02, 6.8, 47.35], [-4.34, 4.5, 46.45], [1.8, 8.88, 46.4], [-2.87, 2.27, 47.15], [-0.19, 8.9, 44.71], [4.25, 6.68, 44.77], [-1.76, 2.37, 44.72], [-6.3, 4.46, 44.52], [-3.2, 2.41, 42.46], [1.29, 8.83, 42.37], [-4.77, 4.51, 42.37], [2.91, 6.6, 42.28], [-6.26, 4.54, 40.17], [-1.76, 2.31, 40.08], [4.4, 6.63, 40.08], [-0.15, 8.72, 39.98], [2.91, 6.66, 37.87], [-4.82, 4.44, 37.78], [1.34, 8.76, 37.78], [-3.2, 2.21, 37.69], [-0.15, 8.79, 35.58], [4.35, 6.56, 35.49], [-1.72, 2.24, 35.49], [-6.26, 4.33, 35.4], [-3.2, 2.27, 33.29], [1.29, 8.69, 33.2], [-4.77, 4.37, 33.2], [2.91, 6.46, 33.11], [-6.21, 4.43, 30.95], [-1.79, 2.21, 30.89], [4.46, 6.53, 30.97], [-0.22, 8.6, 30.85], [2.87, 6.58, 28.83], [-4.86, 4.35, 28.48], [1.21, 8.61, 28.65], [2.82, 10.7, 28.53], [-0.01, 8.67, 26.3], [-1.85, 6.53, 26.0], [-1.28, 2.13, 26.84], [-6.24, 4.26, 25.98], [-3.09, 6.8, 47.35], [-4.34, 13.15, 46.45], [-4.31, 8.88, 46.4], [-2.87, 10.91, 47.15], [-6.3, 8.9, 44.71], [-1.86, 6.68, 44.77], [-1.76, 11.01, 44.72], [-6.3, 13.1, 44.52], [-3.2, 11.06, 42.46], [-4.82, 8.83, 42.37], [-4.77, 13.15, 42.37], [-3.2, 6.6, 42.28], [-6.26, 13.18, 40.17], [-1.76, 10.95, 40.08], [-1.72, 6.63, 40.08], [-6.26, 8.72, 39.98], [-3.2, 6.66, 37.87], [-4.82, 13.08, 37.78], [-4.77, 8.76, 37.78], [-3.2, 10.85, 37.69], [-6.26, 8.79, 35.58], [-1.76, 6.56, 35.49], [-1.72, 10.88, 35.49], [-6.26, 12.98, 35.4], [-3.2, 10.92, 33.29], [-4.82, 8.69, 33.2], [-4.77, 13.01, 33.2], [-3.2, 6.46, 33.11], [-6.21, 13.07, 30.96], [-1.77, 10.88, 30.93], [-1.75, 6.46, 30.83], [-6.33, 8.62, 30.91], [-3.19, 6.56, 28.56], [-4.8, 13.02, 28.53], [-5.0, 8.5, 28.66], [-3.36, 10.65, 28.65], [-5.55, 8.82, 26.06], [-7.26, 6.73, 26.77], [-1.36, 10.81, 27.01], [-6.19, 12.95, 26.09], [-9.2, 6.8, 47.35], [1.77, 4.5, 46.45], [-10.42, 8.88, 46.4], [-8.98, 10.91, 47.15], [-0.19, 0.26, 44.71], [-7.97, 6.68, 44.77], [-7.87, 11.01, 44.72], [-0.19, 4.46, 44.52], [-9.31, 11.06, 42.46], [-10.93, 8.83, 42.37], [1.34, 4.51, 42.37], [-9.31, 6.6, 42.28], [-0.15, 4.54, 40.17], [-7.87, 10.95, 40.08], [-7.83, 6.63, 40.08], [-0.15, 0.08, 39.98], [-9.31, 6.66, 37.87], [1.29, 4.44, 37.78], [-10.88, 8.76, 37.78], [-9.31, 10.85, 37.69], [-0.15, 0.15, 35.58], [-7.87, 6.56, 35.49], [-7.83, 10.88, 35.49], [-0.15, 4.33, 35.4], [-9.31, 10.92, 33.29], [-10.93, 8.69, 33.2], [1.34, 4.37, 33.2], [-9.31, 6.46, 33.11], [-0.11, 4.4, 30.96], [-7.91, 10.88, 30.83], [-7.83, 6.49, 30.94], [-0.12, 0.01, 30.79], [-9.27, 6.62, 28.71], [1.38, 4.25, 28.58], [-10.84, 8.72, 28.59], [-9.15, 10.71, 28.3], [-12.01, 8.76, 26.19], [-7.47, 15.27, 26.85], [-7.53, 10.72, 26.01], [0.01, 4.3, 26.13]], "largest_force_eV_per_A": 0.062}, "notes_on_the_results": {"warnings": ["r²SCAN inverts InGaSb₂'s bands, at least with spin–orbit coupling, so its shifts are those of its p and s levels at Γ, which were told apart once beforehand. Its edges are less sure for that."]}, "run_times": ["structure search with the learned potential PET-MAD and D3 (320 atoms): 1,184 s on 16 vCPUs (AMD EPYC).", "r²SCAN+rVV10 potentials and edges of a bulk crystal in our DFT code, 2 runs (4 to 40 atoms): 4 to 9 s each on 16 vCPUs (AMD EPYC).", "HSE06 band edges of a bulk crystal in our DFT code (40 atoms): 12 s on 60 vCPUs (AMD EPYC).", "HSE06 band edges of a bulk crystal in our DFT code (4 atoms): 6 s on 16 vCPUs (AMD EPYC).", "r²SCAN+rVV10 relaxation of a slab in our DFT code, 2 runs (320 atoms): 1,583 to 3,741 s each on 60 vCPUs (Intel Xeon).", "r²SCAN+rVV10 single point of a slab in our DFT code, 2 runs (320 atoms): 439 to 598 s each on 60 vCPUs (Intel Xeon).", "r²SCAN+rVV10 relaxation of a slab in our DFT code, 3 runs (120 to 200 atoms): 179 to 263 s each on 16 vCPUs (AMD EPYC, Intel Xeon).", "r²SCAN+rVV10 single point of a slab in our DFT code, 3 runs (120 to 200 atoms): 93 to 132 s each on 16 vCPUs (AMD EPYC)."]}